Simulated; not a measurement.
{"series": "Pairs of F on a site of O with a defect on a site of Si in zircon-type HfSiO4, at the charge +1", "what_changes": "the partner", "about": "These values are gathered from the members' own records, and the series may have further members that aren't given here. A pair of members is compared in the methods that have both. The methods disagree on it if two put it in opposite orders, each by more than any stated margin, and it's otherwise too close to tell if one is within that margin. Signs are counted likewise. A percentage is null where the mean size is within the margin. Agreement between methods doesn't show that they're right.", "quantities": [{"quantity": "the relaxation volume with the Fermi level tied to the conduction band's edge, in Å³", "methods_and_checks": ["Plane-wave PAW DFT, from supercells' stresses, with each method on its own lattice. Against measurements, and as a share of their mean size, HSE06 missed the volumes of 12 dopants in Si, Ge, GaAs and diamond by 20% on average, the pressure shifts of 16 levels in Si, Ge, GaAs and InP by 19%, and the traceless dipoles of 6 defects in Si and diamond by 26%, with every clear sign right. Most of those levels' shifts are largely the band's own. No other host was checked, and so no oxide or nitride."], "members": [{"member": "Al on a site of Si", "HSE06": 9.0, "DD-r²SCAN": 8.9, "HSEsol": 8.4}, {"member": "B on a site of Si", "HSE06": 2.0, "DD-r²SCAN": 2.0, "HSEsol": 1.1}], "agreement": {"margin": 0.7, "all methods": {"on_each_member's_sign": {"agree": 2, "disagree": 0}, "on_each_pair's_order": {"agree": 1, "disagree": 0}}, "DD-r²SCAN against HSE06": {"on_each_member's_sign": {"agree": 2, "disagree": 0}, "on_each_pair's_order": {"agree": 1, "disagree": 0}, "mean_difference": -0.05, "mean_absolute_difference_as_percent_of_the_mean_size": 0.9, "mean_absolute_difference_in_changes_between_members_as_percent_of_their_mean_size": 1.4}, "HSEsol against HSE06": {"on_each_member's_sign": {"agree": 2, "disagree": 0}, "on_each_pair's_order": {"agree": 1, "disagree": 0}, "mean_difference": -0.75, "mean_absolute_difference_as_percent_of_the_mean_size": 13.6, "mean_absolute_difference_in_changes_between_members_as_percent_of_their_mean_size": 4.3}}}]}